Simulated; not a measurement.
{"reaction": "HfI4 + Si(NH2)(OSiH3)3 → Hf(NH2)I3 + SiI(OSiH3)3", "site": "Si(NH2)(OSiH3)3 stands for an amino group on oxide. The surface is silicon oxynitride.", "what": "Exchange. It breaks Hf–I and Si–N, and makes Hf–N and Si–I.", "about": "In area-selective deposition, unwanted growth often starts at a few sites or flaws of the surface that should stay bare. This is one first reaction at such a site, of a precursor, a fragment of one, an inhibitor, a co-reactant or a by-product. The second reactant is a small molecule that stands for one site of a surface, and its other groups only cap the bonds that would go on into the solid. It's free in the gas, so it lacks the solid's stiffness, crowding and neighbouring sites, and a cap that bends round and binds can set a value or a trend. Each molecule is taken as a monomer, though some dimerise, as many of Al's do. The entropies and rates are those of two free molecules, so they don't give a chance of sticking to a surface. The reaction was listed by rule, so the same pair may react faster in another way, and its molecules may never have been made. A complex may be held by a cap, and needn't be the lowest. Formulas show which atoms were joined at the start, and no multiple bonds.", "method": {"program": "PySCF 2.15.1, in Gaussian basis sets with density fitting. Elements beyond Kr have scalar-relativistic core potentials, and lighter ones no relativity.", "search": "The learned potential OrbMol-v2 searched each molecule's shapes, conformers and spins. It sought the path from random guesses with the bonds half made, and by drawing the free molecules together, and followed each saddle down on both sides. Isomers of one complex are taken to interconvert freely.", "structures": "The lowest few forms of each molecule and the lowest path's saddles were relaxed in ωB97X-D3(BJ), in def2-TZVP with def2-SVP on C and H. So were that path's intermediates, and the reactants' complex and the deepest one where the potential binds them by over 34 kJ/mol, in one whole spin. That functional also gave the harmonic vibrations (by finite differences), the dipoles, the Mayer bond orders and the Hirshfeld charges, whose free atoms are spherical, spin-restricted Hartree–Fock ones.", "energies": "Single points on those structures in def2-TZVPD, with no counterpoise correction. ωB97M-V is the main method, and each molecule has the spin that is lowest in it. Open shells are unrestricted, and so is a singlet saddle, pair's complex or molecule with a partly filled d shell, where ωB97X-D3(BJ) finds that lower. Those states were tested for stability only in that functional, from which the others start. The d⁰ molecules of Cr, Ru and Os were tested too, unless a doubt says otherwise, but are taken as open shells only where all four functionals prefer that by 8 kJ/mol or more, since exact exchange favours it. Other singlet molecules are restricted and untested. r²SCAN has no exact exchange, and usually puts barriers too low. Spin–orbit coupling is left out, but for the levels of free O, OH and halogen atoms, which are from separate first-order PBE0 runs in our DFT code.", "CCSD(T)": "On restricted Hartree–Fock orbitals with a frozen core, in def2-TZVPP, plus MP2's change on going to def2-QZVPP. It isn't extrapolated to a complete basis. Transition metals' outer s and p shells, and the d shells of Ga to Br and In to I, are correlated in these valence bases with no counterpoise correction, which overbinds their saddles and complexes (by up to 26 kJ/mol, or 39%, in a few tests in MP2).", "thermal_terms": "Ideal gases at 1 bar, of rigid rotors with unscaled harmonic vibrations, each in one conformer. The entropy of modes under about 100 cm⁻¹ is damped by Grimme's formula. All the methods share these terms.", "rates": "Transition-state theory from the free reactants over each saddle, with Eckart's tunnelling. That is in series with their meeting, as hard spheres 5 Å across, and with the products' parting, by detailed balance with such a meeting (or for a single product, with its falling apart at kT/h). They're forward rates, in the limit of high pressure, with any complex in a steady state. An error of 10 kJ/mol changes one eightfold at 300 °C. The shared entropies' error can be tenfold too, and isn't in the spread."}, "known_errors": ["Against measurements on small molecules, ωB97M-V missed three of our five marks. Its reaction enthalpies are off by 7 kJ/mol on average (8%) in 27 cases with no transition metal, which passed, and by 20 (24%) in 14 with one, which missed. Its 16 rates of abstraction are off threefold on average, which passed. Its 12 other rates are off twentyfold, and their changes between like cases by 106%, which missed. The worst are its only two of transition metals: Ti(NMe2)4 with NH3 is ten million times too slow, for no known reason, and Fe(CO)4 with H2, which changes spin, 20,000 times too fast. Its 20 activation energies are off by 7 kJ/mol (42%), which missed. In that order CCSD(T), which lacks that Ti case, is off by 6%, 16%, elevenfold, eightfold and 21%. Four more cases have no calculated rate. Nearly all the rates are of silanes and germanes, and none is of Mo, W, Ru, Rh or Ir, nor of an exchange between centres, a silylation, an addition to an oxo or a transfer of O.", "In 47 random cases with a rate, most of them small, a separate search from other random starts gave one over ten times higher in 1 (2%), by 300,000 times, and over ten times lower in 2.", "DFT refines only the potential's lowest saddle for a stage, unless that fails. ", "No site's model was checked against a measurement on a surface. So a small difference between two sites may be chance."], "molecules": {"HfI4": {"spin": "singlet", "reacting_bonds": ["Hf–I 2.64 Å, order 1.26"], "charges_e": ["Hf +0.39"], "dipole_D": 0.0, "symmetry_number": 12}, "Si(NH2)(OSiH3)3": {"spin": "singlet", "reacting_bonds": ["Si–N 1.70 Å, order 1.31"], "charges_e": ["Si +0.58"], "dipole_D": 1.16, "symmetry_number": 1}, "Hf(NH2)I3": {"spin": "singlet", "reacting_bonds": ["Hf–N 1.99 Å, order 1.26"], "charges_e": ["Hf +0.51"], "dipole_D": 2.53, "symmetry_number": 1}, "SiI(OSiH3)3": {"spin": "singlet", "reacting_bonds": ["Si–I 2.43 Å, order 1.07"], "charges_e": ["Si +0.53"], "dipole_D": 0.03, "symmetry_number": 3}}, "reaction_enthalpy_at_298_K_kJ_mol": {"ωB97M-V": 46.3, "PW6B95-D3(BJ)": 53.6, "PBE0-D3(BJ)": 49.6, "r²SCAN-D4": 50.3, "CCSD(T)": 53.3, "range": "7.3 kJ/mol, 14% of their mean size", "signs": "agree"}, "of_which_zero_point_kJ_mol": -4.4, "reaction_entropy_at_298_K_J_mol_K": 41.1, "ωB97M-V_reaction_free_energy_at_1_bar_kJ_mol": {"100 °C": 30.9, "200 °C": 26.6, "300 °C": 22.2, "400 °C": 17.7}, "paths": [{"whole_spin": "singlet", "tries": 224, "path": "The lowest that one search found. A lower one may exist.", "another_search": "Those tries were in two searches, and the other's path is 0.6 powers of ten slower at 300 °C in ωB97M-V.", "stages": [{"imaginary_mode_cm-1": "56i", "enthalpy_over_the_free_reactants_at_298_K_kJ_mol": {"ωB97M-V": 10.8, "PW6B95-D3(BJ)": 1.1, "PBE0-D3(BJ)": 13.7, "r²SCAN-D4": 34.5, "range": "33.4 kJ/mol, 222% of their mean size", "signs": "too near zero to tell"}, "of_which_zero_point_kJ_mol": 10.7, "entropy_at_298_K_J_mol_K": -238.5, "parting": ["Hf–I 4.14 Å, order 0.10", "Si–N 1.75 Å, order 1.06"], "forming": ["Hf–N 2.32 Å, order 0.55", "Si–I 3.27 Å, order 0.25"], "other_bonds_between_the_two": ["Hf–O 2.19 Å, order 0.45", "I–Si 3.44 Å, order 0.12"], "charge_on_the_first_reactants_atoms_e": -0.17, "structure_Å": "Hf 0.00 0.00 0.00; I -2.00 -2.80 2.31; I -0.28 0.56 -2.60; I 1.50 2.10 0.68; I 1.58 -2.08 0.10; N -2.24 -0.61 -0.07; H -2.33 -1.63 0.06; H -2.71 -0.28 -0.91; Si -2.52 0.30 1.39; O -2.52 1.78 0.70; Si -2.38 3.34 1.24; H -1.61 3.34 2.51; H -1.67 4.11 0.20; H -3.73 3.89 1.47; O -3.72 0.19 2.42; Si -4.64 -0.81 3.40; H -5.21 -1.92 2.60; H -3.87 -1.26 4.57; H -5.74 0.09 3.84; O -0.95 0.24 1.97; Si -0.31 -0.06 3.53; H -1.43 -0.34 4.44; H 0.33 1.23 3.88; H 0.71 -1.12 3.41"}], "lowest_complexes_found": [{"what": "the reactants' complex", "enthalpy_over_the_free_reactants_at_298_K_kJ_mol": {"ωB97M-V": -128.3, "PW6B95-D3(BJ)": -135.6, "PBE0-D3(BJ)": -119.5, "r²SCAN-D4": -96.9, "range": "38.7 kJ/mol, 32% of their mean size", "signs": "agree"}, "entropy_at_298_K_J_mol_K": -239.1, "parting": ["Hf–I 2.76 Å, order 1.05", "Si–N 1.75 Å, order 1.09"], "forming": ["Hf–N 2.38 Å, order 0.48", "Si–I 3.73 Å, order 0.00"], "other_bonds_between_the_two": ["Hf–O 2.33 Å, order 0.29"], "charge_on_the_first_reactants_atoms_e": -0.22}]}], "rates": {"°C": [100, 200, 300, 400], "log10_rate_constant_cm3_per_molecule_and_s": {"ωB97M-V": [-20.4, -19.8, -19.4, -19.1], "PW6B95-D3(BJ)": [-19.0, -18.8, -18.6, -18.4], "PBE0-D3(BJ)": [-20.8, -20.2, -19.7, -19.4], "r²SCAN-D4": [-23.7, -22.5, -21.6, -21.0], "range": [4.7, 3.7, 3.0, 2.6]}, "ωB97M-V_log10_chance_per_collision": [-10.6, -10.1, -9.8, -9.5], "ωB97M-V_limited_at_300_°C_by": "a saddle", "ωB97M-V_tunnelling_factor_at_the_highest_saddle": [1.0, 1.0, 1.0, 1.0]}, "doubts": ["Some of these results are doubtful; see the notes after them."], "notes_on_the_results": {"doubts": ["The pair has a bound form at -128 kJ/mol in ωB97M-V, far under both the free reactants and the products. Unless only a cap holds that, the molecule may stay on the site instead, or react in another way.", "The highest saddle is also held by another of the model's groups (Hf–O 2.19 Å, order 0.45). Unless that is a neighbouring group of the site itself, a surface may not offer it, so the saddle may lie too low."]}, "run_times": ["search over shapes, conformers and spins, with the learned potential OrbMol-v2, 4 runs (5 to 19 atoms): 14 to 74 s each on 4 vCPUs (AMD EPYC, Intel Xeon).", "ωB97X-D3(BJ) relaxations and vibrations, and single points in four functionals, in PySCF, 2 runs (5 to 7 atoms): 308 to 340 s each on 8 vCPUs (AMD EPYC).", "ωB97X-D3(BJ) relaxations and vibrations, and single points in four functionals, in PySCF, 2 runs (17 to 19 atoms): 1,183 to 1,228 s each on 16 vCPUs (AMD EPYC).", "search for a reaction's path, with the learned potential OrbMol-v2, 2 runs (24 atoms): 885 to 1,293 s each on 16 vCPUs (AMD EPYC).", "ωB97X-D3(BJ) saddle search and vibrations, and single points in four functionals, in PySCF, 2 runs (24 atoms): 16,653 to 18,810 s each on 32 vCPUs (AMD EPYC, Intel Xeon).", "ωB97X-D3(BJ) relaxation of a complex, its vibrations, and single points in four functionals, in PySCF, 2 runs (24 atoms): 6,364 to 6,725 s each on 32 vCPUs (AMD EPYC).", "CCSD(T) in a triple-zeta basis, and MP2 in that and a quadruple-zeta one, in PySCF, 2 runs (5 to 7 atoms): 1,159 to 1,367 s each on 16 vCPUs (AMD EPYC, Intel Xeon).", "CCSD(T) in a triple-zeta basis, and MP2 in that and a quadruple-zeta one, in PySCF, 2 runs (17 to 19 atoms): 2,219 to 3,298 s each on 32 vCPUs (AMD EPYC)."]}